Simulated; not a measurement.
{"material": "perovskite CaTiO₃ with 1 K for Ca and 1 Ta for Ti in 8 formula units, with its cations in a quasi-random order, stress-free", "wanted": "its energy against competing phases", "series": ["perovskite ATiO₃ with 1 K for A and 1 Ta for Ti in 8 formula units, with its cations in a quasi-random order, stress-free: A changes", "perovskite CaTiO₃ with n times 1 K for Ca and 1 Ta for Ti, with its cations in a quasi-random order, stress-free: the share changes", "perovskite CaTiO₃ with 1 M for Ca and 1 Ta for Ti in 8 formula units, with its cations in a quasi-random order, stress-free: M changes", "perovskite CaTiO₃ with 1 K for Ca and 1 M for Ti in 8 formula units, with its cations in a quasi-random order, stress-free: M changes", "perovskite CaTiO₃ with 1 K for Ca in 8 formula units, made neutral, with its cations in a quasi-random order, stress-free: what makes it neutral changes"], "method": "Plane-wave PAW DFT in VASP 6.6.1 (a patched build, r10), at 0 K and without spin, in a neutral periodic cell, Ca₇KTi₇TaO₂₄. It has a cutoff of 600 eV, mostly the GW potentials, a correction for Pulay stress, and 8 k-points, moved a quarter of a step off Γ. Its cations' order is the one in that cell whose pair correlations are nearest to a random alloy's. The learned potential PET-MAD searched for distortions from 34 shaken starts, and PBEsol relaxed its lowest 3 minima and went on from the lowest. Each functional relaxed the atoms and the lattice itself, and went on downhill wherever a vibration at Γ was unstable, alone or with a strain, whose stiffness was taken from the learned potential. So only distortions with this cell's period were tried. Each other phase has its own search and relaxations, in a cell and on a k-mesh of its own. HSE06's energies are for the r²SCAN+rVV10 structures, as PBEsol's on a fine k-mesh plus the hybrid's change from it on a coarse one.", "definitions": "A formula unit is that of the undoped host, CaTiO₃, with its share of any added or missing atoms. Energies have no zero-point or thermal part, and no surfaces. A cell's framework is the bonds of the cations on Ti's sites, up to 1.3 times each one's mean length. The cell counts as its phase while it keeps most of the ideal framework's bonds, gains few others, and keeps roughly its shape, so it may be tilted, distorted, or rebuilt around a dopant. Coordinations are Hoppe's effective ones. Other compounds of these elements, which weren't tried, may lie lower.", "known_errors": ["These energies have no check against measurements for such oxides.", "In four cases, finer k-meshes moved these energies by up to 1.5 meV per formula unit (6% of that difference), and HSE06's by up to 4 meV (1% of that one).", "A doped cell is one arrangement, and not an average over them. So the arrangement, and the cell's shape, can decide the sign of a change, and of a trend with the share.", "The learned potential slightly favours polar forms. Of the first 135 cells that were searched again from another seed, two ended lower, by 1 and 4 meV per formula unit. "], "a_formula_unit_could_split_into": {"perovskite CaTiO₃": 0.875, "perovskite KTaO₃": 0.125}, "its energy over the compounds into which it could split, in meV per formula unit": {"r²SCAN+rVV10": 84.7, "PBEsol": 82.5, "LDA": 88.4, "HSE06": 79.5, "methods_agree_on_the_sign": "yes"}, "each_phase_in_r²SCAN+rVV10": {"perovskite": {"space_group": "P1", "a_b_c_A": [3.831, 3.83, 3.843], "volume_per_formula_unit_A3": 56.4, "mean_bond_A_and_coordination": {"Ca": [2.49, 8.0], "K": [2.692, 9.7], "Ti": [1.95, 5.9], "Ta": [1.975, 6.0]}, "framework's_bonds": {"ideal": 48, "lost": 0, "new": 0}, "largest_shift_from_an_ideal_site_A": 0.49, "HSE06_gap_eV": 3.88}, "perovskite CaTiO₃": {"space_group": "Pnma", "a_b_c_A": [3.813, 3.813, 3.802], "volume_per_formula_unit_A3": 55.25, "mean_bond_A_and_coordination": {"Ca": [2.462, 7.7], "Ti": [1.953, 6.0]}, "framework's_bonds": {"ideal": 24, "lost": 0, "new": 0}, "largest_shift_from_an_ideal_site_A": 0.44, "HSE06_gap_eV": 3.97}, "perovskite KTaO₃": {"space_group": "Pm-3m", "a_b_c_A": [3.982, 3.982, 3.982], "volume_per_formula_unit_A3": 63.14, "mean_bond_A_and_coordination": {"K": [2.816, 12.0], "Ta": [1.991, 6.0]}, "framework's_bonds": {"ideal": 24, "lost": 0, "new": 0}, "largest_shift_from_an_ideal_site_A": 0.0, "HSE06_gap_eV": 3.58}}, "run_times": ["a search with the learned potential PET-MAD, 3 runs (20 to 40 atoms): 93 to 300 s each on 16 vCPUs (AMD EPYC).", "PBEsol relaxation in VASP, 4 runs (40 atoms): 187 to 385 s each on 32 vCPUs (AMD EPYC, Intel Xeon).", "PBEsol forces on displaced atoms in VASP, 13 runs (40 atoms): 1,254 to 2,190 s each on 32 vCPUs (AMD EPYC, Intel Xeon).", "r²SCAN+rVV10 relaxation in VASP (40 atoms): 852 s on 32 vCPUs (AMD EPYC).", "PBEsol permittivity and Born charges by perturbation theory in VASP, 2 runs (40 atoms): 1,151 to 1,620 s each on 32 vCPUs (AMD EPYC, Intel Xeon).", "r²SCAN+rVV10 forces on displaced atoms in VASP, 8 runs (40 atoms): 593 to 1,571 s each on 32 vCPUs (AMD EPYC, Intel Xeon).", "r²SCAN+rVV10 relaxation under constant forces in VASP, 4 runs (40 atoms): 1,199 to 1,517 s each on 32 vCPUs (AMD EPYC, Intel Xeon).", "r²SCAN+rVV10 levels on a fine mesh in VASP (40 atoms): 945 s on 32 vCPUs (AMD EPYC).", "PBEsol relaxation under constant forces in VASP, 2 runs (40 atoms): 633 to 646 s each on 32 vCPUs (AMD EPYC).", "PBEsol levels on a fine mesh in VASP, 2 runs (40 atoms): 439 to 607 s each on 32 vCPUs (AMD EPYC).", "LDA relaxation in VASP (40 atoms): 1,172 s on 32 vCPUs (AMD EPYC).", "LDA forces on displaced atoms in VASP, 4 runs (40 atoms): 680 to 1,141 s each on 32 vCPUs (AMD EPYC, Intel Xeon).", "LDA permittivity and Born charges by perturbation theory in VASP (40 atoms): 1,735 s on 32 vCPUs (AMD EPYC).", "LDA relaxation under constant forces in VASP, 2 runs (40 atoms): 669 to 766 s each on 32 vCPUs (AMD EPYC).", "LDA levels on a fine mesh in VASP (40 atoms): 617 s on 32 vCPUs (AMD EPYC).", "HSE06 single point in VASP, 3 runs (20 to 40 atoms): 420 to 1,754 s each on 32 vCPUs (AMD EPYC).", "dielectric-dependent hybrid single point in VASP (40 atoms): 1,038 s on 32 vCPUs (Intel Xeon).", "PBEsol relaxation in VASP, 4 runs (20 atoms): 103 to 516 s each on 16 vCPUs (AMD EPYC, Intel Xeon).", "PBEsol forces on displaced atoms in VASP, 3 runs (20 atoms): 520 to 636 s each on 16 vCPUs (AMD EPYC).", "r²SCAN+rVV10 relaxation in VASP, 2 runs (20 atoms): 527 to 630 s each on 16 vCPUs (AMD EPYC, Intel Xeon).", "PBEsol permittivity and Born charges by perturbation theory in VASP, 2 runs (20 atoms): 509 to 872 s each on 16 vCPUs (AMD EPYC).", "r²SCAN+rVV10 forces on displaced atoms in VASP, 5 runs (20 atoms): 498 to 1,066 s each on 16 vCPUs (AMD EPYC, Intel Xeon).", "LDA relaxation in VASP, 2 runs (20 atoms): 141 to 279 s each on 16 vCPUs (AMD EPYC).", "LDA forces on displaced atoms in VASP, 4 runs (20 atoms): 144 to 623 s each on 16 vCPUs (AMD EPYC).", "PBEsol levels on a fine mesh in VASP, 2 runs (20 atoms): 107 to 189 s each on 16 vCPUs (AMD EPYC, Intel Xeon)."]}